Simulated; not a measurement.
{"property": "ideal tensile strength", "host": "Mo", "host_structure": "bcc", "load": "tension along [1 0 0]", "guest": "Ga on 1 of 16 Mo sites", "cell": "Mo15Ga", "series": ["The ideal strength of bcc Mo in tension along [1 0 0], with a guest on 1 of 16 Mo sites", "The ideal strength of bcc Mo in tension along [1 0 0], by its share of Ga on Mo sites"], "definition": "The crystal is stretched along [1 0 0], which is z, with its atoms and the other five stresses relaxed. The x axis is along [0 1 0]. The guests form an ordered, neutral superlattice, whether or not so much would dissolve. Its planes of guests can set the peak, so a random solution's strength may be quite different. The ideal strength is the first peak of the true stress against the engineering strain, along a path that keeps the cell's periodicity and the symmetry that the load leaves. It is an upper bound for a crystal with no defects, and real ones usually fail far below it.", "method": "r²SCAN, PBEsol and RPBE each relaxed the crystal and followed its own path, in VASP 6.6.1 (a patched build), in a cell of 16 atoms with 432 k-points and Methfessel–Paxton smearing of 0.2 eV. All values are from plane waves to 600 eV and the PAW datasets Mo_sv_GW and Ga_h. Stresses were corrected for the basis's Pulay stress. An optimiser of ours relaxed whatever the load's symmetry leaves free, until what was left should change the stress by about 1% or 0.02 GPa, though a point, even the peak, can be some 6% high where the crystal is about to give way. The highest point was then nudged, within that symmetry, and relaxed again more tightly. A fall of under 2% or 0.12 GPa isn't counted as a peak. The peak is the highest calculated point, so its strain can be off by half a step, and its stress can be about 2% low. The runs had no spin, and at the highest stress a start from parallel moments found no lower state. With no load, the cell was also relaxed from a shake, which found nothing over 0.015 eV lower. The pure host's path, on its own usual k-mesh, was tested near its highest stress, and further back if it was unstable there. The test took the phonons by finite displacements (Phonopy), at the 32 wavevectors of a supercell of 32 atoms with 216 k-points, and long waves in every direction from the elastic constants under that stress. It misses instabilities at other wavevectors, and any that has healed by that strain. Wavevectors are in the conventional cell's reciprocal vectors. There is no spin–orbit coupling, zero-point motion or temperature.", "known_errors": "Values of this sort haven't been checked against measurements. In a sample of cases, a finer k-mesh with less smearing moved most peaks by under 1%, but several metals' by up to 7%. Where a curve pauses, the mesh can also decide whether that pause counts as the first peak, and so change the value severalfold. Single points in a second code, our DFT code, on the same structures gave most peak stresses within 2%, and all over 1 GPa within 6%. A metal's first slope is less certain than its peak. In tests of a metal with a guest, the finer mesh moved changes from the pure host of under 20% by up to 2 percentage points, so a smaller change means little.", "peak_stress_GPa": {"r2SCAN": 25.7, "PBEsol": 24.6, "RPBE": 22.3}, "agreement": "The methods span 3.4 GPa, or 14% of their mean size.", "strain_at_the_peak_percent": {"r2SCAN": 12.5, "PBEsol": 12.5, "RPBE": 12.5}, "how_the_path_ends": {"r2SCAN, PBEsol and RPBE": "The stress passes through a smooth peak."}, "earlier_instability": "Whether a distortion that the path forbids sets in earlier wasn't tested. In r²SCAN, in the pure host, no tested phonon or long wave is clearly unstable at a strain of 12.5%, where the stress is 100% of its highest.", "pure_host_peak_stress_on_the_same_k_points_GPa": {"r2SCAN": 31.6, "PBEsol": 30.1, "RPBE": 27.4}, "change_from_the_pure_host_percent": {"r2SCAN": -18.4, "PBEsol": -18.2, "RPBE": -18.6}, "agreement_on_the_change": "The methods agree on the sign. They span 0.4 percentage points, or 2% of their mean size.", "unstrained_crystal": {"space_group": "Pm-3m (221)", "conventional_cell_to_which_the_indices_refer_as_a_mean_over_the_supercell": {"r2SCAN": {"a_ang": 3.146}, "PBEsol": {"a_ang": 3.126}, "RPBE": {"a_ang": 3.173}}, "volume_that_the_guest_adds_good_to_about_1_r2SCAN_ang3": -1.2, "structure_r2SCAN": {"cell_ang": [[0.0, 6.293, 0.0], [6.293, 0.0, 0.0], [0.0, 0.0, -6.293]], "atoms_ang": ["Mo 1.587 4.706 -4.706", "Mo 4.706 1.587 -4.706", "Mo 0.000 0.000 -3.146", "Mo 1.587 1.587 -1.587", "Mo 3.146 0.000 0.000", "Mo 0.000 3.146 0.000", "Mo 1.587 1.587 -4.706", "Mo 3.146 3.146 -3.146", "Mo 4.706 1.587 -1.587", "Mo 1.587 4.706 -1.587", "Mo 3.146 3.146 0.000", "Mo 4.706 4.706 -4.706", "Mo 0.000 3.146 -3.146", "Mo 3.146 0.000 -3.146", "Mo 4.706 4.706 -1.587", "Ga 0.000 0.000 0.000"]}}, "path_r2SCAN": {"columns": ["strain_percent", "stress_GPa", "energy_meV_per_atom", "volume_change_percent", "strain_along_x_percent", "strain_along_y_percent", "the_Mo–Mo_bond_that_stretches_most_ang"], "rows": ["0.0 | 0.0 | 0.0 | 0.0 | 0.0 | 0.0 | 3.174", "1.0 | 3.38 | 1.7 | 0.4 | -0.3 | -0.3 | 3.208", "2.5 | 8.09 | 10.0 | 1.1 | -0.7 | -0.7 | 3.26", "5.0 | 15.0 | 37.7 | 2.2 | -1.3 | -1.3 | 3.348", "7.5 | 20.3 | 79.3 | 3.2 | -2.0 | -2.0 | 3.435", "10.0 | 24.3 | 131.1 | 4.0 | -2.8 | -2.8 | 3.522", "12.5 | 25.7 | 188.5 | 4.5 | -3.6 | -3.6 | 3.615", "15.0 | 25.3 | 245.9 | 4.8 | -4.5 | -4.5 | 3.702", "17.5 | 22.6 | 298.9 | 4.5 | -5.7 | -5.7 | 3.749"]}, "path_PBEsol_strain_percent_and_stress_GPa": "0.0 0.0; 1.0 3.26; 2.5 7.82; 5.0 14.5; 7.5 19.9; 10.0 23.4; 12.5 24.6; 13.8 24.4; 15.0 23.7", "path_RPBE_strain_percent_and_stress_GPa": "0.0 0.0; 1.0 2.98; 2.5 7.13; 5.0 13.2; 7.5 18.0; 10.0 21.2; 12.5 22.3; 15.0 21.6", "at_the_highest_stress_r2SCAN": {"space_group": "P4/mmm (123)", "stresses_xx_yy_zz_yz_xz_xy_GPa_tension_positive": [-0.01, -0.01, 25.7, 0.0, 0.0, 0.0], "bonds_in_the_cell_with_their_lengths_unstrained_and_here_ang": ["4 Mo–Mo: 3.17 to 3.61", "2 Mo–Ga: 3.15 to 3.54", "6 Mo–Mo: 3.15 to 3.54", "4 Mo–Mo: 3.12 to 3.47", "8 Mo–Mo: 2.72 to 2.80", "16 Mo–Mo: 2.73 to 2.80", "8 Mo–Ga: 2.75 to 2.81", "4 more sets", "12 Mo–Mo: 3.15 to 3.03", "4 Mo–Ga: 3.15 to 3.03", "8 Mo–Mo: 3.17 to 3.04"], "structure": {"cell_ang": [[0.0, 6.066, 0.0], [6.066, 0.0, 0.0], [0.0, 0.0, -7.08]], "atoms_ang": ["Mo 1.518 4.547 -5.272", "Mo 4.547 1.518 -5.272", "Mo 0.000 0.000 -3.540", "Mo 1.518 1.518 -1.807", "Mo 3.033 0.000 0.000", "Mo 0.000 3.033 0.000", "Mo 1.518 1.518 -5.272", "Mo 3.033 3.033 -3.540", "Mo 4.547 1.518 -1.807", "Mo 1.518 4.547 -1.807", "Mo 3.033 3.033 0.000", "Mo 4.547 4.547 -5.272", "Mo 0.000 3.033 -3.540", "Mo 3.033 0.000 -3.540", "Mo 4.547 4.547 -1.807", "Ga 0.000 0.000 0.000"]}}, "run_times": ["r²SCAN relaxation of the crystal, in VASP, 2 runs (1 atoms): 29 to 178 s each on 16 vCPUs (AMD EPYC).", "r²SCAN relaxations of the crystal with its guest, in VASP (16 atoms): 1,891 s on 32 vCPUs (AMD EPYC).", "r²SCAN relaxations along the path, in VASP, 5 runs (16 atoms): 1,116 to 1,459 s each on 32 vCPUs (AMD EPYC, Intel Xeon).", "r²SCAN relaxations along the path, in VASP, 2 runs (1 atoms): 404 to 839 s each on 16 vCPUs (AMD EPYC).", "r²SCAN phonons and stiffness of the unstrained crystal, in VASP (32 atoms): 2,504 s on 32 vCPUs (Intel Xeon).", "r²SCAN phonons and stiffness of the strained crystal, in VASP (32 atoms): 2,670 s on 32 vCPUs (Intel Xeon).", "r²SCAN single point at the peak, and a trial of moments, in VASP (16 atoms): 1,243 s on 32 vCPUs (AMD EPYC).", "PBEsol relaxation of the crystal, in VASP (16 atoms): 241 s on 32 vCPUs (AMD EPYC).", "PBEsol relaxations along the path, in VASP, 2 runs (16 atoms): 1,148 to 1,208 s each on 32 vCPUs (AMD EPYC, Intel Xeon).", "PBEsol relaxation of the crystal, in VASP (1 atoms): 20 s on 16 vCPUs (AMD EPYC).", "PBEsol relaxations along the path, in VASP (1 atoms): 135 s on 16 vCPUs (AMD EPYC).", "RPBE relaxation of the crystal, in VASP (16 atoms): 338 s on 32 vCPUs (AMD EPYC).", "RPBE relaxations along the path, in VASP, 2 runs (16 atoms): 1,134 to 1,373 s each on 32 vCPUs (AMD EPYC).", "RPBE relaxation of the crystal, in VASP (1 atoms): 20 s on 16 vCPUs (AMD EPYC).", "RPBE relaxations along the path, in VASP (1 atoms): 184 s on 16 vCPUs (AMD EPYC)."]}